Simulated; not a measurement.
{"formula": "Pd3Se4", "space_group": "R-3m", "property": "plasma frequency and Fermi velocity", "method": {"name": "r²SCAN+rVV10", "program": "The DFT code and BoltzTraP2 26.3.1", "known_error": "In our tests on 28 metals, its plasma frequencies missed the measured ones by 13% in the median and were mostly too high, most of all in the magnets Fe and FeSn, at 1.7 and 2.6 times the measured."}, "notes": ["BoltzTraP2 interpolated the bands from 420 irreducible k-points. The sums over the Fermi surface are at 300 K, without spin–orbit coupling. The plasma frequency is Drude's, unscreened. All electrons are taken to have one mean free path λ, which isn't calculated. Correlations that make electrons heavier are left out."], "caution": "The crystal's structure or ground state is in some doubt; see the notes after the results.", "structure": {"cell": {"a": 3.749, "c": 33.604}, "sites": [["Pd", "3a", 0, 0, 0], ["Pd", "6c", 0, 0, 0.1437], ["Se", "6c", 0, 0, 0.295], ["Se", "6c", 0, 0, 0.4432]], "relaxed_in": "r²SCAN+rVV10", "starting_structure": "a guess, made by putting other elements into a known structure and scaling its cell"}, "values": {"plasma_frequency_eV": 4.61, "rms_fermi_velocity_1e5_m_per_s": 6.75, "resistivity_times_mean_free_path_1e-16_ohm_m2": 16.1, "lowest_plasma_frequency_eV": 3.43, "highest_plasma_frequency_eV": 5.1, "resistivity_times_mean_free_path_along_best_axis_1e-16_ohm_m2": 13.2, "resistivity_times_mean_free_path_along_worst_axis_1e-16_ohm_m2": 28.9}, "ground_state": {"method": "r²SCAN+rVV10", "program": "dft", "energy_above_hull_meV_per_atom": 67, "magnetic_order": "none"}, "notes_on_the_results": {"notes": ["The plasma frequency is 5.10 eV in the ab plane and 3.43 along c, with a root mean square of 4.61. On their own k-mesh, these sums have 0.35 states per eV and atom at the Fermi level.", "The resistivity times λ is 13.2 × 10⁻¹⁶ Ω m² in the ab plane and 28.9 along c, with a harmonic mean of 16.1.", "The remaining notes are on the crystal's structure and ground state.", "Another structure of this formula, one built by analogy with a form of Ni₃Se₄, in space group C2/m, lies 36 meV per atom below the crystal."]}, "run_times": {"this_property": ["r²SCAN+rVV10 single point with band energies (7 atoms, 432 k-points, bands at 72 k-points): 14 s on 4 vCPUs (AMD EPYC).", "r²SCAN+rVV10 single point with band energies, 4 runs (7 atoms, 432 k-points): from 5 s (bands at 160 k-points) to 16 s (bands at 320 k-points) on 16 vCPUs (AMD EPYC), summing to 37 s.", "BoltzTraP2, band interpolation and Boltzmann transport, 3 runs (7 atoms, 5 bands): from 4 s (72 irreducible k-points) to 6 s (420 irreducible k-points) on 4 vCPUs (AMD EPYC), summing to 15 s.", "Together these used 12 vCPU-minutes."]}}